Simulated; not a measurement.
{"formula": "ScCm(BO3)2", "space_group": "R-3", "property": "magnetic ground state among collinear orders", "method": {"name": "r²SCAN", "program": "dft", "known_error": "On compounds of Ce, Yb and the actinides in our tests, it told rightly whether a magnet has a net moment or is an antiferromagnet in 29 of 41, and gave moments to 30 of 43 that have no magnetic order."}, "notes": ["The moments are spins alone, and a site's is that within a sphere whose radius is about 0.4 of its atom's shortest bond.", "The values with spin–orbit coupling rest on a further run, with no atom moved and the spins started along c. All the others leave it out.", "Nearly all the compounds of Cm from which the hull is built are copies of like elements' compounds, so a missing competing phase is likelier than usual.", "The gap in r²SCAN is typically 20 to 30% too narrow, by our tests.", "With spin–orbit coupling a gap in r²SCAN is usually too narrow, so it needn't be nearer the real one than the gap without."], "caution": "Some of these results are doubtful; see the notes after them.", "structure": {"cell": {"a": 4.936, "c": 16.248}, "sites": [["Sc", "3a", 0, 0, 0], ["Cm", "3b", 0, 0, 0.5], ["B", "6c", 0, 0, 0.2571], ["O", "18f", 0.0327, 0.2938, 0.7446]], "relaxed_in": "r²SCAN", "starting_structure": "a guess, made by putting other elements into another crystal's structure, with its cell estimated from like compounds, by learned potentials and a fit to DFT's volumes"}, "values": {"magnetic_order": "ferromagnetic", "kind_of_order_is_decided_in_this_method": false, "net_moment_μB_per_formula_unit": 7.0, "magnetisation_T": 0.71, "site_moments_μB": {"Cm": 6.47}, "with_spin_orbit": {"sizes_of_spin_moments_μB": {"Cm": 6.3}, "net_spin_moment_μB_per_formula_unit": 6.83}, "without_it_on_the_same_k_points": {"sizes_of_spin_moments_μB": {"Cm": 6.47}, "net_spin_moment_μB_per_formula_unit": 7.0}, "list_of_orders": [{"order": "spins opposed in none of the Cm–Cm pairs at 4.94 Å and all at 6.12 Å", "energy_meV_per_magnetic_atom": -0.2}, {"order": "spins opposed in 2/3 of the Cm–Cm pairs at 4.94 Å and 2/3 at 6.12 Å", "energy_meV_per_magnetic_atom": -0.2}, {"order": "spins opposed in 2/3 of the Cm–Cm pairs at 4.94 Å and 1/3 at 6.12 Å", "energy_meV_per_magnetic_atom": -0.1}, {"order": "parallel spins", "energy_meV_per_magnetic_atom": 0}]}, "ground_state": {"method": "r²SCAN", "program": "dft", "energy_above_hull_meV_per_atom": 11}, "notes_on_the_results": {"notes": ["By their coarse meshes of k-points, the list's energies can be several meV off.", "The lowest orders that were compared lie within 1 meV per magnetic atom of each other, so in this method the crystal would order only below about 10 K, if at all, unless other pairs of spins couple more strongly.", "The magnetic order is undecided, since the lowest states are too close to rank with confidence. One of them has opposed spins and no net moment, and the values are for another.", "No state is clearly lower than this one, of those found from four collinear starts. The list's distances and energies, per Cm, are from rougher runs with fewer k-points, on the structure relaxed from parallel spins. With the full k-points, and relaxed only where that promised a gain, the best other state lies 0.2 meV per Cm lower. That is so slight that parallel spins are shown by convention. The gap depends on the order: in r²SCAN and on the same k-points, another state, with opposed spins and no net moment, has a gap that is 0.12 eV wider."]}}